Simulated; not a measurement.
{"material": "amorphous Si₄₈La₃₂Mg₂₀ oxide", "family": "silicate, aluminate and oxynitride glasses", "design": {"Al": 0, "Mg": 20, "Sr": 0, "La": 32, "Y": 0, "Sc": 0, "Ta": 0, "Ti": 0, "nitrogen": 0}, "nominal_atomic_percent": {"Si": 18.18, "La": 12.12, "Mg": 7.58, "O": 62.12}, "method": "One small cell of this glass, which a learned potential quenched from the melt. r²SCAN in the DFT code relaxed the atoms without spin, in a cell whose volume the potential had set, and HSE06 was run on the result. A gap lies between a cell's highest filled and lowest empty levels at Γ, so tail and defect states count. The formation energy is from the elements' crystals and O₂ and N₂ molecules, with no correction. The quench is many orders of magnitude faster than any real melt's, and the glass has no hydrogen or pores, so a deposited film may be denser or lighter. This composition may crystallise or unmix when it is really melted.", "check_against_measurements": "None of these values has been checked against measurements.", "atoms_in_the_cell": {"La": 10, "Mg": 6, "O": 51, "Si": 15}, "shows_crystalline_order": false, "formation_energy_ev_per_atom": -3.216, "r2scan_gap_ev": 4.416, "hse06_gap_ev": 5.635, "relaxation": {"converged": true, "steps": 7, "energy_change_ev": -0.126, "largest_force_left_ev_per_angstrom": 0.044}, "structure_from_the_learned_potential": {"cubic_cell_side_angstrom": 10.476, "positions_angstrom": {"La": [[5.081, 10.151, 2.724], [10.469, 1.187, 7.385], [9.287, 5.924, 6.554], [6.352, 3.819, 2.605], [7.302, 9.304, 9.562], [3.294, 8.733, 10.184], [3.133, 5.441, 7.89], [1.387, 9.002, 4.072], [3.158, 2.816, 5.354], [6.542, 3.186, 7.502]], "Mg": [[8.174, 7.73, 3.729], [1.399, 5.582, 4.609], [4.478, 8.708, 6.784], [10.273, 2.46, 3.386], [7.905, 6.158, 0.43], [10.345, 0.642, 0.343]], "O": [[5.973, 5.174, 0.857], [1.866, 4.534, 6.196], [8.035, 6.174, 2.485], [2.643, 0.874, 3.844], [6.665, 1.462, 9.346], [0.638, 4.659, 9.625], [7.479, 0.054, 5.379], [5.308, 4.686, 8.791], [5.308, 10.123, 0.25], [8.773, 9.96, 7.611], [2.268, 1.732, 7.539], [2.603, 6.851, 3.715], [2.664, 2.33, 1.532], [6.959, 2.588, 4.937], [8.883, 3.697, 2.829], [3.961, 6.536, 9.912], [9.086, 7.709, 10.326], [4.017, 3.861, 3.168], [7.083, 5.412, 6.148], [10.413, 5.569, 1.642], [5.328, 6.348, 4.263], [4.511, 7.994, 2.253], [4.729, 1.781, 6.939], [6.389, 9.052, 7.275], [4.064, 1.733, 9.571], [10.136, 2.17, 9.641], [2.388, 4.894, 1.153], [4.765, 4.354, 6.054], [0.525, 1.04, 2.199], [0.676, 9.534, 9.867], [4.098, 8.743, 4.702], [8.273, 1.032, 3.143], [7.17, 9.14, 2.722], [9.587, 1.79, 5.201], [1.44, 3.744, 3.433], [5.614, 1.876, 1.42], [0.846, 7.228, 5.76], [8.664, 10.333, 0.868], [2.711, 10.076, 1.669], [8.315, 8.025, 5.687], [9.321, 3.711, 7.733], [9.888, 5.736, 4.252], [1.225, 7.057, 10.445], [6.548, 7.028, 9.717], [8.541, 4.444, 10.15], [9.67, 9.097, 3.164], [3.814, 10.026, 8.15], [0.001, 7.647, 8.133], [1.038, 9.664, 6.396], [4.766, 6.78, 6.795], [2.534, 7.81, 7.778]], "Si": [[7.758, 9.344, 6.475], [4.142, 7.391, 3.706], [8.518, 10.028, 2.437], [9.328, 5.232, 2.813], [5.537, 5.775, 5.821], [9.708, 3.726, 9.345], [2.658, 3.772, 2.315], [8.05, 1.437, 4.736], [0.053, 8.048, 9.752], [3.714, 1.156, 8.053], [2.15, 0.991, 2.277], [5.436, 1.288, 10.385], [5.439, 5.841, 9.959], [1.156, 8.176, 7.045], [1.048, 5.504, 0.498]]}}, "structure_relaxed_by_dft": {"cubic_cell_side_angstrom": 10.476, "positions_angstrom": {"La": [[5.106, 10.17, 2.758], [0.003, 1.21, 7.365], [9.278, 5.947, 6.559], [6.348, 3.842, 2.598], [7.295, 9.324, 9.529], [3.278, 8.741, 10.214], [3.165, 5.431, 7.889], [1.381, 8.981, 4.101], [3.189, 2.788, 5.364], [6.539, 3.162, 7.509]], "Mg": [[8.179, 7.757, 3.715], [1.438, 5.535, 4.603], [4.48, 8.71, 6.783], [10.234, 2.457, 3.372], [7.925, 6.159, 0.445], [10.343, 0.663, 0.335]], "O": [[5.967, 5.198, 0.858], [1.883, 4.47, 6.188], [8.047, 6.183, 2.511], [2.509, 0.874, 3.894], [6.653, 1.433, 9.334], [0.609, 4.658, 9.639], [7.442, 0.051, 5.34], [5.355, 4.72, 8.786], [5.297, 10.115, 0.268], [8.75, 10.015, 7.585], [2.272, 1.69, 7.564], [2.613, 6.84, 3.701], [2.682, 2.295, 1.561], [6.911, 2.558, 4.842], [8.885, 3.725, 2.837], [3.98, 6.554, 9.922], [9.094, 7.708, 10.332], [3.998, 3.861, 3.181], [7.092, 5.437, 6.105], [10.403, 5.576, 1.65], [5.316, 6.332, 4.235], [4.523, 8.01, 2.248], [4.737, 1.753, 6.969], [6.394, 9.046, 7.25], [4.067, 1.728, 9.591], [10.109, 2.163, 9.599], [2.373, 4.869, 1.155], [4.788, 4.351, 6.067], [0.493, 1.067, 2.166], [0.683, 9.54, 9.876], [4.091, 8.747, 4.689], [8.296, 1.036, 3.106], [7.191, 9.151, 2.694], [9.54, 1.796, 5.199], [1.426, 3.72, 3.424], [5.622, 1.885, 1.418], [0.929, 7.183, 5.812], [8.681, 10.33, 0.835], [2.676, 10.066, 1.72], [8.343, 8.061, 5.671], [9.304, 3.75, 7.739], [9.933, 5.748, 4.264], [1.229, 7.058, 10.457], [6.569, 7.043, 9.702], [8.515, 4.439, 10.162], [9.679, 9.101, 3.14], [3.84, 10.009, 8.185], [10.473, 7.661, 8.141], [1.07, 9.639, 6.433], [4.749, 6.788, 6.746], [2.561, 7.808, 7.835]], "Si": [[7.75, 9.367, 6.453], [4.141, 7.398, 3.693], [8.538, 10.029, 2.399], [9.336, 5.255, 2.839], [5.535, 5.777, 5.79], [9.675, 3.727, 9.352], [2.647, 3.747, 2.317], [8.023, 1.421, 4.689], [0.055, 8.05, 9.769], [3.72, 1.136, 8.086], [2.104, 0.981, 2.308], [5.443, 1.28, 10.396], [5.456, 5.874, 9.957], [1.192, 8.158, 7.081], [1.036, 5.501, 0.502]]}}, "run_times": ["a learned potential's quench at 7 K/ps in LAMMPS, 4 melts to a run, 4 runs (396 to 399 atoms): 3,672 to 4,073 s each on 4 vCPUs (AMD EPYC).", "a learned potential's quench of 6 small cells in LAMMPS (82 atoms): 257 s on 4 vCPUs (AMD EPYC).", "r²SCAN relaxation, 6 runs (79 to 82 atoms): 33 to 76 s each on 16 vCPUs (AMD EPYC, Intel Xeon).", "r²SCAN single point, 6 runs (79 to 82 atoms): 9 to 20 s each on 16 vCPUs (AMD EPYC, Intel Xeon).", "HSE06 single point, 6 runs (79 to 82 atoms): 14 to 29 s each on 16 vCPUs (AMD EPYC, Intel Xeon)."]}